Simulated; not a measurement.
{"material": "P6₃/mmc Na₃Sb(0001) on R3m InSe(0001)", "family": "junctions of semiconductors and insulators", "design": {"substrate": "InSe R3m", "film": "Na3Sb", "fit": 1}, "method": "One abrupt interface between two stoichiometric slabs in vacuum, at 0 K, with the film strained to the substrate. Indices are on the axes of each space group's standard setting. Each crystal was relaxed beforehand in r²SCAN+rVV10 in VASP. The learned potential PET-MAD ranked its faces and endings, and with D3 chose the arrangement, and but for magnetic metals and some other magnets set the film's thinning and inner displacements and each slab's far face, which DFT holds as they are. r²SCAN+rVV10 in our DFT code (PAW, 480 eV, dipole correction) relaxed up to 6 Å on each side of the interface, and the same atoms of each slab alone, for up to three pairs of endings. The values are those of the pair with the highest work of separation less the cost of its two cuts, which is the potential's less what the bare slabs gain in DFT. Band edges are those of the unstrained bulk crystals in HSE06, plus any spin–orbit shift from r²SCAN in VASP, lined up by the atoms' potentials in each slab's middle, and followed to the interface along any field there.", "check_against_measurements": {"summary": "The valence offsets were compared with published measurements on 103 pairs, whatever face was measured, and the conduction offsets on 40, many of them derived from measured gaps. They were 0.91 and 0.93 eV off (root mean square). Half of the valence offsets were within 0.38 eV, but 19 missed by over 1 eV, and the worst by 3.9 eV. Sorted afterwards, those with a face that is said to be made neutral by a partly filled plane, or with a warning of a field, did no better than predicting no change, and those with a gap of over 6 eV were about 1.2 eV off. The work and the dipole are unchecked. About a fifth of the library was added after this comparison: most of its magnets, ordered alloys and semimetals, every crystal of over 24 atoms, and those with Pr, Nd or a noble gas.", "properties": {"valence offset": {"bar": "missed, with a mean error in a change of 0.92 eV, against a bar of 0.35 and 1.76 for predicting no change", "least_change_taken_as_resolved": "0.95 eV"}, "conduction offset": {"bar": "missed, with a mean error in a change of 0.70 eV, against a bar of 0.35 and 1.42 for predicting no change", "least_change_taken_as_resolved": "0.95 eV"}}}, "known_limit": "Our DFT code often warns that a k-mesh, which is shifted off Γ, lacks the crystal's symmetry. For 107 bulk crystals with that warning, the HSE06 gaps were within 0.1 eV of VASP's. Its effect on the slabs is untested.", "warnings": ["Nothing tests how far the two crystals would react in time, or whether this interface could be grown. Other faces, endings or oxygen contents can give very different values."], "caution": "Some of these results are doubtful; see the notes after them.", "substrate": {"formula": "InSe", "space_group": "R3m", "lattice_lengths_A": [4.022, 4.022, 25.297], "face": "(0001)", "cells_in_the_ending": 1, "outer_planes_before_relaxing": "Se, In at 1.3 Å", "on_the_relaxed_bare_face": "each element's outermost atom lies at a depth of 0.0 Å for Se and 1.3 Å for In", "hse06_gap_eV": 1.12, "r2scan_rvv10_gap_without_spin_orbit_coupling_eV": 0.8, "spin_orbit_coupling_included": true, "bare_ionisation_energy_eV": 5.68, "bare_electron_affinity_eV": 4.55}, "film": {"formula": "Na3Sb", "space_group": "P6_3/mmc", "lattice_lengths_A": [5.298, 5.298, 9.427], "face": "(0001)", "cells_in_the_ending": 1, "outer_planes_before_relaxing": "Na, NaSb at 1.6 Å", "on_the_relaxed_bare_face": "each element's outermost atom lies at a depth of 0.0 Å for Na and 1.4 Å for Sb", "note": "The lattice lengths are the unstrained crystal's, and the bare levels the strained film's.", "hse06_gap_eV": 0.89, "r2scan_rvv10_gap_without_spin_orbit_coupling_eV": 0.99, "spin_orbit_coupling_included": true, "bare_ionisation_energy_eV": 3.06, "bare_electron_affinity_eV": 2.17}, "fit": "4 cells of Na₃Sb(0001) on 7 of InSe(0001), with [1-210] along [41-50], in 98.1 Å² and 164 atoms; the film is strained by +0.4% and +0.4% in the plane and +0.1% along its normal", "values": {"valence_offset_eV": 1.49, "conduction_offset_eV": 1.25, "work_of_separation_J_per_m2": 0.28, "shortest_distance_across_A": 2.98, "interface_dipole_eV": -1.13, "alignment": "a broken gap (type III), with the lower conduction edge in InSe and the higher valence edge in Na₃Sb"}, "standard_errors": {"valence_offset_eV": 0.2, "conduction_offset_eV": 0.2, "interface_dipole_eV": 0.2}, "definitions": {"valence_offset_eV": "The film's valence edge less the substrate's.", "conduction_offset_eV": "The film's conduction edge less the substrate's.", "work_of_separation_J_per_m2": "The energy to part the interface into two relaxed slabs, with the film still strained.", "shortest_distance_across_A": "The shortest distance between an atom of the substrate and one of the film.", "interface_dipole_eV": "How far joining raises the film's levels against the substrate's, from where a common vacuum level puts them.", "standard_errors": "Rough allowances for tied endings, a field in a slab, charge in r²SCAN's bands or a semimetal's gap on the k-mesh. They aren't statistical, and leave out the method's own error."}, "search": ["the learned potential PET-MAD, with D3's dispersion, relaxed 32 placings, and has a work of separation of 0.48 J/m² for this one", "InSe ends, before relaxing and in one cell of its face, in Se, In at 1.3 Å", "Na₃Sb ends, before relaxing and in one cell of its face, in Na, NaSb at 1.6 Å"], "other_endings": [], "bonding": "shortest distance across 2.98 Å (Na–Se, the film's atom first); contacts within 1.17 times their covalent radii and 0.7 Å of both atoms' shortest: Na–Se 5.1 per nm² at 2.98–3.33 Å", "structure": {"cell_A": [[-2.011, 10.449, 0.0], [-8.044, -6.966, 0.0], [0.0, 0.0, 60.48]], "symbols": "Se In In Se Se In In Se Se In In Se Se In In Se Se In In Se Se In In Se Se In In Se Se In In Se Se In In Se Se In In Se Se In In Se Se In In Se Se In In Se Se In In Se Se In In Se Se In In Se Se In In Se Se In In Se Se In In Se Se In In Se Se In In Se Na Na Sb Na Na Na Sb Na Na Na Sb Na Na Na Sb Na Na Na Sb Na Na Na Sb Na Na Na Sb Na Na Na Sb Na Na Na Sb Na Na Na Sb Na Na Na Sb Na Na Na Sb Na Na Na Sb Na Na Na Sb Na Na Na Sb Na Na Na Sb Na Na Na Sb Na Na Na Sb Na Na Na Sb Na Na Na Sb Na", "substrate_atoms": 84, "positions_from_the_learned_potential_A": [[-4.02, 0.01, 6.95], [-6.03, -1.15, 8.22], [-6.03, -1.16, 11.01], [-4.02, 6.97, 12.28], [-6.03, -1.16, 15.39], [-4.02, -2.32, 16.66], [-4.02, -2.32, 19.45], [-6.03, -1.16, 20.72], [-4.02, -2.32, 23.82], [-6.03, -3.49, 25.07], [-8.05, -0.01, 27.9], [-4.0, -2.36, 29.22], [-6.03, 3.49, 6.95], [-8.04, 2.33, 8.22], [-8.04, 2.32, 11.01], [-4.02, 0.0, 12.28], [-8.04, 2.32, 15.39], [-6.03, 1.16, 16.66], [-6.03, 1.16, 19.45], [-8.04, 2.32, 20.72], [-6.03, 1.16, 23.82], [-8.04, 0.01, 25.08], [-10.03, 3.45, 27.88], [-6.02, 1.14, 29.27], [-2.01, 3.49, 6.95], [-4.02, 2.33, 8.22], [-4.02, 2.32, 11.01], [-0.0, 0.0, 12.28], [-4.02, 2.32, 15.39], [-2.01, 1.16, 16.66], [-2.01, 1.16, 19.45], [-4.02, 2.32, 20.72], [-2.01, 1.16, 23.82], [-4.03, -0.0, 25.08], [-6.01, 3.48, 27.9], [-2.0, 1.14, 29.18], [-4.02, 6.97, 6.95], [-6.03, 5.81, 8.22], [-6.03, 5.81, 11.01], [-2.01, 3.48, 12.28], [-6.03, 5.81, 15.39], [-4.02, 4.64, 16.66], [-4.02, 4.64, 19.45], [-6.03, 5.81, 20.72], [-4.02, 4.64, 23.82], [-6.03, 3.48, 25.09], [-6.0, -3.49, 27.87], [-3.99, 4.65, 29.22], [-6.03, -3.48, 6.95], [-8.04, -4.64, 8.22], [-8.04, -4.64, 11.01], [-6.03, 3.48, 12.28], [-8.04, -4.64, 15.39], [-8.04, 4.64, 16.66], [-8.04, 4.64, 19.45], [-8.04, -4.64, 20.72], [-8.04, 4.64, 23.82], [-0.0, 0.0, 25.07], [-2.01, 3.47, 27.87], [-8.03, 4.63, 29.2], [-8.04, 0.01, 6.95], [-2.01, 5.81, 8.22], [-2.01, 5.81, 11.01], [-6.03, -3.48, 12.28], [-2.01, 5.81, 15.39], [-8.04, -2.32, 16.66], [-8.04, -2.32, 19.45], [-2.01, 5.81, 20.72], [-8.04, -2.32, 23.82], [-2.01, 3.48, 25.07], [-4.01, 6.95, 27.83], [-8.03, -2.34, 29.18], [-8.04, -6.96, 6.95], [-2.01, -1.15, 8.22], [-2.01, -1.16, 11.01], [-8.04, 0.0, 12.28], [-2.01, -1.16, 15.39], [-2.01, 8.13, 16.66], [-2.01, 8.13, 19.45], [-2.01, -1.16, 20.72], [-2.01, 8.13, 23.82], [-4.02, 6.97, 25.05], [-4.01, -0.04, 27.89], [-2.03, 8.11, 29.21], [-3.01, 1.67, 53.53], [-1.0, -0.65, 51.98], [-8.04, -4.72, 52.14], [-3.01, 1.66, 50.47], [-8.03, -4.72, 48.96], [-1.0, -0.65, 47.39], [-3.01, 1.67, 47.39], [-8.03, -4.72, 45.82], [-3.01, 1.67, 44.24], [-1.0, -0.65, 42.67], [-8.03, -4.72, 42.67], [-3.01, 1.67, 41.1], [-8.03, -4.72, 39.52], [-1.0, -0.65, 37.95], [-3.01, 1.67, 37.95], [-8.03, -4.73, 36.39], [-2.81, 1.74, 34.69], [-0.98, -0.58, 32.85], [-8.02, -4.71, 33.29], [-3.7, 1.56, 31.56], [-8.04, 3.41, 53.53], [-6.03, 1.09, 51.98], [-5.02, 3.99, 52.14], [-8.04, 3.41, 50.47], [-5.02, 3.99, 48.96], [-6.02, 1.09, 47.39], [-8.03, 3.41, 47.39], [-5.02, 3.99, 45.82], [-8.03, 3.41, 44.24], [-6.02, 1.09, 42.67], [-5.02, 3.99, 42.67], [-8.03, 3.41, 41.1], [-5.02, 3.99, 39.52], [-6.02, 1.09, 37.95], [-8.03, 3.41, 37.95], [-5.02, 4.01, 36.33], [-8.17, 3.55, 34.69], [-6.02, 1.08, 33.97], [-5.03, 3.97, 33.23], [-7.61, 2.86, 31.55], [-4.02, 6.9, 53.53], [-2.01, 4.57, 51.98], [-9.05, 0.51, 52.14], [-4.01, 6.89, 50.47], [-9.04, 0.51, 48.96], [-2.0, 4.57, 47.39], [-4.01, 6.89, 47.39], [-9.04, 0.51, 45.82], [-4.01, 6.89, 44.24], [-2.0, 4.57, 42.67], [-9.04, 0.51, 42.67], [-4.01, 6.89, 41.1], [-9.04, 0.51, 39.52], [-2.0, 4.57, 37.95], [-4.01, 6.89, 37.95], [-9.06, 0.48, 36.32], [-4.01, 6.88, 34.68], [-1.95, 4.52, 32.82], [-9.02, 0.5, 33.22], [-4.01, 6.91, 31.5], [-7.03, -1.81, 53.53], [-5.02, -4.14, 51.98], [-4.02, -1.23, 52.14], [-7.03, -1.82, 50.47], [-4.01, -1.23, 48.96], [-5.02, -4.14, 47.39], [-7.03, -1.81, 47.39], [-4.01, -1.23, 45.82], [-7.03, -1.81, 44.24], [-5.02, -4.14, 42.67], [-4.01, -1.23, 42.67], [-7.03, -1.81, 41.1], [-4.01, -1.23, 39.52], [-5.02, -4.14, 37.95], [-7.03, -1.81, 37.95], [-3.97, -1.24, 36.33], [-7.07, -2.02, 34.71], [-5.07, -4.17, 32.83], [-4.01, -1.22, 33.24], [-6.77, -1.22, 31.59]], "relaxed_positions_A": [[-4.02, 0.01, 6.95], [-6.03, -1.15, 8.22], [-6.03, -1.16, 11.01], [-4.02, 6.97, 12.28], [-6.03, -1.16, 15.39], [-4.02, -2.32, 16.66], [-4.02, -2.32, 19.45], [-6.03, -1.16, 20.72], [-4.02, -2.32, 23.82], [-6.03, -3.49, 25.08], [-8.06, -0.0, 27.89], [-4.0, -2.34, 29.2], [-6.03, 3.49, 6.95], [-8.04, 2.33, 8.22], [-8.04, 2.32, 11.01], [-4.02, 0.0, 12.28], [-8.04, 2.32, 15.39], [-6.03, 1.16, 16.66], [-6.03, 1.16, 19.45], [-8.04, 2.32, 20.72], [-6.03, 1.16, 23.82], [-8.04, 0.01, 25.09], [-10.05, 3.45, 27.87], [-6.03, 1.15, 29.2], [-2.01, 3.49, 6.95], [-4.02, 2.33, 8.22], [-4.02, 2.32, 11.01], [0.0, 0.0, 12.28], [-4.02, 2.32, 15.39], [-2.01, 1.16, 16.66], [-2.01, 1.16, 19.45], [-4.02, 2.32, 20.72], [-2.01, 1.16, 23.82], [-4.03, -0.0, 25.08], [-6.02, 3.49, 27.89], [-2.0, 1.16, 29.15], [-4.02, 6.97, 6.95], [-6.03, 5.81, 8.22], [-6.03, 5.81, 11.01], [-2.01, 3.48, 12.28], [-6.03, 5.81, 15.39], [-4.02, 4.64, 16.66], [-4.02, 4.64, 19.45], [-6.03, 5.81, 20.72], [-4.02, 4.64, 23.82], [-6.03, 3.48, 25.09], [-6.0, -3.48, 27.87], [-4.01, 4.66, 29.2], [-6.03, -3.48, 6.95], [-8.04, -4.64, 8.22], [-8.04, -4.64, 11.01], [-6.03, 3.48, 12.28], [-8.04, -4.64, 15.39], [-8.04, 4.64, 16.66], [-8.04, 4.64, 19.45], [-8.04, -4.64, 20.72], [-8.04, 4.64, 23.82], [-0.0, 0.0, 25.08], [-2.03, 3.49, 27.86], [-8.05, 4.64, 29.16], [-8.04, 0.01, 6.95], [-2.01, 5.81, 8.22], [-2.01, 5.81, 11.01], [-6.03, -3.48, 12.28], [-2.01, 5.81, 15.39], [-8.04, -2.32, 16.66], [-8.04, -2.32, 19.45], [-2.01, 5.81, 20.72], [-8.04, -2.32, 23.82], [-2.01, 3.48, 25.08], [-4.02, 6.96, 27.83], [-8.04, -2.34, 29.14], [-8.04, -6.96, 6.95], [-2.01, -1.15, 8.22], [-2.01, -1.16, 11.01], [-8.04, 0.0, 12.28], [-2.01, -1.16, 15.39], [-2.01, 8.13, 16.66], [-2.01, 8.13, 19.45], [-2.01, -1.16, 20.72], [-2.01, 8.13, 23.82], [-4.02, 6.97, 25.06], [-4.01, -0.03, 27.88], [-2.03, 8.12, 29.2], [-3.01, 1.67, 53.49], [-1.0, -0.65, 51.94], [-8.04, -4.72, 52.1], [-3.0, 1.66, 50.43], [-8.03, -4.72, 48.91], [-0.99, -0.65, 47.34], [-3.0, 1.67, 47.34], [-8.03, -4.72, 45.77], [-3.0, 1.67, 44.19], [-0.99, -0.65, 42.62], [-8.03, -4.72, 42.62], [-3.0, 1.67, 41.05], [-8.03, -4.72, 39.47], [-0.99, -0.65, 37.9], [-3.0, 1.67, 37.9], [-8.03, -4.72, 36.37], [-2.8, 1.71, 34.73], [-0.97, -0.59, 32.85], [-8.03, -4.71, 33.2], [-3.63, 1.56, 31.63], [-8.03, 3.41, 53.49], [-6.02, 1.09, 51.94], [-5.02, 3.99, 52.1], [-8.03, 3.4, 50.43], [-5.01, 3.99, 48.91], [-6.02, 1.09, 47.34], [-8.03, 3.41, 47.34], [-5.01, 3.99, 45.77], [-8.03, 3.41, 44.19], [-6.02, 1.09, 42.62], [-5.01, 3.99, 42.62], [-8.03, 3.41, 41.05], [-5.01, 3.99, 39.47], [-6.02, 1.09, 37.9], [-8.03, 3.41, 37.9], [-5.01, 4.01, 36.32], [-8.18, 3.56, 34.72], [-6.02, 1.08, 33.96], [-5.03, 3.98, 33.18], [-7.65, 2.93, 31.61], [-4.01, 6.9, 53.49], [-2.0, 4.57, 51.94], [-9.04, 0.51, 52.1], [-4.01, 6.89, 50.43], [-9.03, 0.51, 48.91], [-2.0, 4.57, 47.34], [-4.01, 6.89, 47.34], [-9.03, 0.51, 45.77], [-4.01, 6.89, 44.19], [-2.0, 4.57, 42.62], [-9.03, 0.51, 42.62], [-4.01, 6.89, 41.05], [-9.03, 0.51, 39.47], [-2.0, 4.57, 37.9], [-4.01, 6.89, 37.9], [-9.05, 0.5, 36.32], [-4.01, 6.89, 34.73], [-1.95, 4.53, 32.83], [-9.03, 0.5, 33.18], [-4.0, 6.91, 31.6], [-7.03, -1.81, 53.49], [-5.02, -4.14, 51.94], [-4.01, -1.23, 52.1], [-7.02, -1.82, 50.43], [-4.01, -1.24, 48.91], [-5.01, -4.14, 47.34], [-7.02, -1.82, 47.34], [-4.01, -1.24, 45.77], [-7.02, -1.82, 44.19], [-5.01, -4.14, 42.62], [-4.01, -1.24, 42.62], [-7.02, -1.82, 41.05], [-4.01, -1.24, 39.47], [-5.01, -4.14, 37.9], [-7.02, -1.82, 37.9], [-3.99, -1.25, 36.32], [-7.09, -2.02, 34.74], [-5.07, -4.15, 32.85], [-4.01, -1.22, 33.18], [-6.82, -1.28, 31.65]], "largest_force_eV_per_A": 0.016}, "notes_on_the_results": {"warnings": ["In r²SCAN's narrower gaps the two crystals' bands overlap, so charge that passes between them may make the offsets too small."]}, "run_times": ["structure search with the learned potential PET-MAD and D3 (164 atoms): 191 s on 16 vCPUs (AMD EPYC).", "r²SCAN+rVV10 potentials and edges of a bulk crystal in our DFT code, 2 runs (4 to 8 atoms): 8 to 9 s each on 16 vCPUs (AMD EPYC, Intel Xeon).", "HSE06 band edges of a bulk crystal in our DFT code, 2 runs (4 to 8 atoms): 10 to 13 s each on 16 vCPUs (AMD EPYC).", "r²SCAN+rVV10 relaxation of a slab in our DFT code, 3 runs (80 to 164 atoms): 70 to 1,146 s each on 16 vCPUs (AMD EPYC, Intel Xeon).", "r²SCAN+rVV10 single point of a slab in our DFT code, 3 runs (80 to 164 atoms): 81 to 496 s each on 16 vCPUs (Intel Xeon)."]}